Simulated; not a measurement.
{"material": "R-3m Sb₂Te₃(0001) on Fm-3m PbS(111)", "family": "junctions of semiconductors and insulators", "design": {"substrate": "PbS", "film": "Sb2Te3", "fit": 1}, "method": "One abrupt interface between two stoichiometric slabs in vacuum, at 0 K, with the film strained to the substrate. Indices are on the axes of each space group's standard setting. Each crystal was relaxed beforehand in r²SCAN+rVV10 in VASP. The learned potential PET-MAD ranked its faces and endings, and with D3 chose the arrangement, and but for magnetic metals and some other magnets set the film's thinning and inner displacements and each slab's far face, which DFT holds as they are. r²SCAN+rVV10 in our DFT code (PAW, 480 eV, dipole correction) relaxed up to 6 Å on each side of the interface, and the same atoms of each slab alone, for up to three pairs of endings. The values are those of the pair with the highest work of separation less the cost of its two cuts, which is the potential's less what the bare slabs gain in DFT. Band edges are those of the unstrained bulk crystals in HSE06, plus any spin–orbit shift, lined up by the atoms' potentials in each slab's middle, and followed to the interface along any field there. The spin–orbit shifts of PbS and Sb₂Te₃ are HSE06's own, on that build. They're how far the whole zone's edges move, against the mean potential, when the coupling is turned on.", "check_against_measurements": {"summary": "The valence offsets were compared with published measurements on 103 pairs, whatever face was measured, and the conduction offsets on 40, many of them derived from measured gaps. They were 0.91 and 0.93 eV off (root mean square). Half of the valence offsets were within 0.38 eV, but 19 missed by over 1 eV, and the worst by 3.9 eV. Sorted afterwards, those with a face that is said to be made neutral by a partly filled plane, or with a warning of a field, did no better than predicting no change, and those with a gap of over 6 eV were about 1.2 eV off. The work and the dipole are unchecked. About a fifth of the library was added after this comparison: most of its magnets, ordered alloys and semimetals, every crystal of over 24 atoms, and those with Pr, Nd or a noble gas.", "properties": {"valence offset": {"bar": "missed, with a mean error in a change of 0.92 eV, against a bar of 0.35 and 1.76 for predicting no change", "least_change_taken_as_resolved": "0.95 eV"}, "conduction offset": {"bar": "missed, with a mean error in a change of 0.70 eV, against a bar of 0.35 and 1.42 for predicting no change", "least_change_taken_as_resolved": "0.95 eV"}}}, "known_limit": "Our DFT code often warns that a k-mesh, which is shifted off Γ, lacks the crystal's symmetry. For 107 bulk crystals with that warning, the HSE06 gaps were within 0.1 eV of VASP's. Its effect on the slabs is untested.", "warnings": ["Nothing tests how far the two crystals would react in time, or whether this interface could be grown. Other faces, endings or oxygen contents can give very different values."], "caution": "Some of these results are doubtful; see the notes after them.", "substrate": {"formula": "PbS", "space_group": "Fm-3m", "lattice_lengths_A": [5.944, 5.944, 5.944], "face": "(111)", "cells_in_the_ending": 2, "outer_planes_before_relaxing": "Pb, S₂ at 1.7 Å", "on_the_relaxed_bare_face": "each element's outermost atom lies at a depth of 0.0 Å for Pb and 1.3 Å for S", "hse06_gap_eV": 0.3, "r2scan_rvv10_gap_without_spin_orbit_coupling_eV": 0.59, "spin_orbit_coupling_included": true, "bare_ionisation_energy_eV": 4.01, "bare_electron_affinity_eV": 3.71}, "film": {"formula": "Sb2Te3", "space_group": "R-3m", "lattice_lengths_A": [4.282, 4.282, 31.137], "face": "(0001)", "cells_in_the_ending": 1, "outer_planes_before_relaxing": "Te, Sb at 1.7 Å", "on_the_relaxed_bare_face": "each element's outermost atom lies at a depth of 0.0 Å for Te and 1.7 Å for Sb", "note": "The lattice lengths are the unstrained crystal's, and the bare levels the strained film's.", "hse06_gap_eV": null, "r2scan_rvv10_gap_without_spin_orbit_coupling_eV": 0.32, "spin_orbit_coupling_included": true, "bare_ionisation_energy_eV": null, "bare_electron_affinity_eV": null}, "fit": "2 cells of Sb₂Te₃(0001) on 2 of PbS(111), with [1-210] along [10-1], in 30.6 Å² and 58 atoms; the film is strained by −1.8% and −1.8% in the plane and +1.9% along its normal", "values": {"valence_offset_eV": null, "conduction_offset_eV": null, "work_of_separation_J_per_m2": 0.32, "shortest_distance_across_A": 3.5, "interface_dipole_eV": null, "alignment": null}, "standard_errors": {"valence_offset_eV": null, "conduction_offset_eV": null, "interface_dipole_eV": null}, "definitions": {"valence_offset_eV": "The film's valence edge less the substrate's.", "conduction_offset_eV": "The film's conduction edge less the substrate's.", "work_of_separation_J_per_m2": "The energy to part the interface into two relaxed slabs, with the film still strained.", "shortest_distance_across_A": "The shortest distance between an atom of the substrate and one of the film.", "interface_dipole_eV": "How far joining raises the film's levels against the substrate's, from where a common vacuum level puts them.", "standard_errors": "Rough allowances for tied endings, a field in a slab, charge in r²SCAN's bands or a semimetal's gap on the k-mesh. They aren't statistical, and leave out the method's own error."}, "search": ["the learned potential PET-MAD, with D3's dispersion, relaxed 32 placings, and has a work of separation of 0.37 J/m² for this one", "PbS(111) is made neutral by a partly filled outer plane, and ends, before relaxing and in 2 cells of its face, in Pb, S₂ at 1.7 Å", "Sb₂Te₃ ends, before relaxing and in one cell of its face, in Te, Sb at 1.7 Å"], "other_endings": [], "bonding": "shortest distance across 3.50 Å (Te–Pb, the film's atom first); contacts within 1.17 times their covalent radii and 0.7 Å of both atoms' shortest: none", "structure": {"cell_A": [[4.203, 0.0, 0.0], [0.0, 7.28, 0.0], [0.0, 0.0, 69.12]], "symbols": "Pb S S Pb Pb S S Pb Pb S S Pb Pb S S Pb Pb S S Pb Pb S S Pb Pb S S Pb Te Sb Te Sb Te Te Sb Te Sb Te Te Sb Te Sb Te Te Sb Te Sb Te Te Sb Te Sb Te Te Sb Te Sb Te", "substrate_atoms": 28, "positions_from_the_learned_potential_A": [[2.11, 6.24, 7.26], [0.0, 5.03, 8.57], [2.1, 1.09, 8.78], [4.2, 0.05, 10.41], [2.11, 3.64, 10.42], [2.1, 5.99, 12.18], [0.0, 2.51, 12.09], [2.1, 1.21, 13.87], [0.0, 4.85, 13.87], [0.0, 0.0, 15.58], [2.1, 3.64, 15.58], [0.0, 2.43, 17.3], [2.1, 6.07, 17.3], [2.1, 1.21, 19.02], [0.0, 4.85, 19.02], [2.1, 3.64, 20.73], [0.0, 0.0, 20.73], [0.0, 2.43, 22.45], [2.1, 6.07, 22.45], [0.0, 4.85, 24.16], [2.1, 1.21, 24.16], [2.1, 3.7, 25.79], [4.2, 7.21, 25.87], [2.1, 6.09, 27.63], [4.2, 2.37, 27.62], [4.2, 4.74, 29.33], [2.1, 1.28, 29.2], [2.11, 3.5, 30.7], [2.1, 3.61, 61.86], [0.01, 4.82, 60.13], [2.1, 6.03, 58.12], [0.0, 7.25, 56.11], [4.2, 4.82, 54.38], [2.1, 6.03, 51.3], [2.1, 3.61, 49.56], [0.0, 4.82, 47.54], [2.1, 6.04, 45.53], [4.2, 7.25, 43.8], [4.2, 4.82, 40.71], [2.1, 6.03, 38.98], [2.1, 3.62, 36.95], [0.0, 4.84, 34.91], [2.1, 6.08, 33.2], [0.0, 7.25, 61.86], [2.11, 1.18, 60.13], [0.0, 2.39, 58.12], [2.1, 3.61, 56.11], [2.1, 1.18, 54.38], [4.2, 2.39, 51.3], [0.0, 7.25, 49.56], [2.1, 1.18, 47.54], [0.0, 2.4, 45.53], [2.1, 3.61, 43.8], [2.1, 1.18, 40.71], [0.0, 2.39, 38.98], [0.0, 7.25, 36.94], [2.11, 1.17, 35.03], [0.0, 2.36, 33.25]], "relaxed_positions_A": [[2.11, 6.24, 7.26], [0.0, 5.03, 8.57], [2.1, 1.09, 8.78], [4.2, 0.05, 10.41], [2.11, 3.64, 10.42], [2.1, 5.99, 12.18], [0.0, 2.51, 12.09], [2.1, 1.21, 13.87], [0.0, 4.85, 13.87], [0.0, 0.0, 15.58], [2.1, 3.64, 15.58], [0.0, 2.43, 17.3], [2.1, 6.07, 17.3], [2.1, 1.21, 19.02], [0.0, 4.85, 19.02], [2.1, 3.64, 20.73], [0.0, 0.0, 20.73], [0.0, 2.43, 22.45], [2.1, 6.07, 22.45], [0.0, 4.85, 24.16], [2.1, 1.21, 24.16], [2.1, 3.7, 25.85], [4.2, 7.22, 25.91], [2.1, 6.07, 27.58], [4.2, 2.35, 27.62], [4.2, 4.77, 29.37], [2.1, 1.27, 29.26], [2.1, 3.52, 30.65], [2.11, 3.62, 61.83], [0.01, 4.84, 60.1], [2.11, 6.05, 58.09], [0.01, 7.27, 56.08], [4.21, 4.84, 54.35], [2.1, 6.05, 51.26], [2.11, 3.62, 49.53], [0.0, 4.84, 47.51], [2.11, 6.05, 45.5], [4.21, 7.26, 43.77], [4.2, 4.84, 40.68], [2.11, 6.05, 38.94], [2.1, 3.63, 36.91], [0.0, 4.82, 34.83], [2.1, 6.09, 33.13], [0.01, 7.26, 61.83], [2.11, 1.2, 60.1], [0.01, 2.41, 58.09], [2.11, 3.63, 56.08], [2.1, 1.2, 54.35], [4.2, 2.41, 51.26], [0.0, 7.26, 49.53], [2.11, 1.2, 47.51], [0.01, 2.41, 45.5], [2.1, 3.62, 43.77], [2.1, 1.2, 40.68], [0.0, 2.41, 38.94], [0.0, 7.24, 36.93], [2.1, 1.17, 34.98], [0.0, 2.33, 33.2]], "largest_force_eV_per_A": 0.028}, "notes_on_the_results": {"warnings": ["PbS's bare levels, and so the dipole, are those of its partly filled plane, and may be far from a real surface's. So may the line-up, where the crystals hardly bond.", "Spin–orbit coupling may close or invert PbS's gap, so its edges may be out by a few tenths of an eV.", "Over the whole zone, and with spin–orbit coupling, HSE06 leaves Sb₂Te₃ next to no gap, so it has no band edges to line up.", "The comparison with measurements had no search of the whole zone, and took every spin–orbit shift from r²SCAN, so it doesn't test how the edges of PbS are found here."], "why_null": "Values of hse06_gap_eV, bare_ionisation_energy_eV, bare_electron_affinity_eV, valence_offset_eV, conduction_offset_eV, alignment and interface_dipole_eV that aren't known to be sound are left out."}, "run_times": ["structure search with the learned potential PET-MAD and D3 (58 atoms): 84 s on 16 vCPUs (Intel Xeon).", "r²SCAN+rVV10 potentials and edges of a bulk crystal in our DFT code, 2 runs (2 to 5 atoms): 5 s each on 16 vCPUs (AMD EPYC).", "HSE06 band edges of a bulk crystal in our DFT code, 2 runs (2 to 5 atoms): 8 to 10 s each on 16 vCPUs (AMD EPYC).", "r²SCAN+rVV10 relaxation of a slab in our DFT code, 3 runs (28 to 58 atoms): 19 to 125 s each on 16 vCPUs (AMD EPYC, Intel Xeon).", "r²SCAN+rVV10 single point of a slab in our DFT code, 3 runs (28 to 58 atoms): 28 to 138 s each on 16 vCPUs (AMD EPYC, Intel Xeon).", "HSE06 band edges of PbS, at listed points and over the zone, in our DFT code (2 atoms): 9 s on 16 vCPUs (AMD EPYC).", "HSE06 band edges of PbS over the zone, without and with spin–orbit coupling, each started from r²SCAN, in our DFT code (2 atoms): 54 s on 16 vCPUs (Intel Xeon).", "HSE06 band edges of Sb₂Te₃, at listed points and over the zone, in our DFT code (5 atoms): 10 s on 16 vCPUs (AMD EPYC).", "HSE06 band edges of Sb₂Te₃ over the zone, without and with spin–orbit coupling, each started from r²SCAN, in our DFT code (5 atoms): 398 s on 16 vCPUs (Intel Xeon)."]}